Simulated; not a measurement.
{"formula": "Ba3CaIrO6", "space_group": "R-3c", "property": "effective masses", "method": {"name": "r²SCAN without spin–orbit coupling or phonons, as the bare bands' conductivity masses, averaged over each edge's carriers at 300 K", "program": "The DFT code and BoltzTraP2 26.3.1", "known_error": "We have no test on magnets or on bands as narrow as its electrons' and holes', whose masses depend strongly on the functional, and whose real carriers often hop as small polarons."}, "notes": ["A carrier's mass is the harmonic mean over directions.", "The distance to the next band is the least at one k-point, among the states within 0.1 eV of the edge.", "The masses are averaged over magnetic domains.", "A density-of-states mass is that of one band with both spins which would hold as many carriers.", "Spin–orbit coupling on its heavy atoms can change the masses markedly.", "The moments are held in their order, which a real crystal may have lost at 300 K. Another order, even of nearly the same energy, can halve or double a heavy mass.", "Coordinates of k are in the reciprocal axes of the conventional cell.", "The remaining notes are on the crystal's structure and ground state.", "The magnetic orders were compared without spin–orbit coupling, which is strong on Ir, and can change which is lowest.", "r²SCAN can choose the wrong magnetic order, or give one to a crystal that really has none."], "caution": "Some of these results are doubtful; see the notes after them.", "values": {"electron_mass_mₑ": 5.4, "electron_masses_by_direction_mₑ": {"in the ab plane": 4.7, "along c": 7.5}, "electron_density_of_states_mass_mₑ": 4.1, "effective_density_of_conduction_states_at_300_K_per_cm3": 2.1e+20, "conduction_bottom_at": "near k = (0.12, 0, 0.41)", "distance_to_the_next_conduction_band_of_its_spin_eV": 0.0, "distance_to_the_conduction_bottom_of_the_other_spin_eV": 2.33, "hole_mass_mₑ": 3.7, "hole_masses_by_direction_mₑ": {"in the ab plane": 5.5, "along c": 2.3}, "hole_density_of_states_mass_mₑ": 4.3, "effective_density_of_valence_states_at_300_K_per_cm3": 2.2e+20, "valence_top_at": "zone-boundary point k = (0.5, 0.5, 0)", "distance_to_the_next_valence_band_of_its_spin_eV": 0.02, "distance_to_the_valence_top_of_the_other_spin_eV": 0.15}, "structure": {"cell": {"a": 10.253, "c": 11.741}, "sites": [["Ba", "18e", 0.3623, 0, 0.25], ["Ca", "6a", 0, 0, 0.25], ["Ir", "6b", 0, 0, 0], ["O", "36f", 0.0183, 0.168, 0.3939]], "relaxed_in": "r²SCAN", "starting_structure": "a guess, made by putting other elements into another crystal's structure, and relaxing or resizing it with learned potentials"}, "ground_state": {"method": "r²SCAN", "program": "dft", "energy_above_hull_meV_per_atom": 0, "magnetic_order": "ferromagnetic", "kind_of_order_is_decided_in_this_method": false}, "notes_on_the_results": {"notes": ["HSE06 puts the conduction bottom at Γ, so the electrons' masses may differ from these.", "HSE06 puts the valence top at Γ, so the holes' masses may differ from these.", "The gap of these bands, 0.19 eV, is well under HSE06's, 1.41, but HSE06 can overstate the gaps of such compounds, so either may be the nearer.", "The real crystal may be a metal, without these band edges.", "The remaining notes are on the crystal's structure and ground state.", "The magnetic order is undecided, since the lowest states are too close to rank with confidence.", "A distortion to a lower symmetry strains the crystal by up to 0.7% and shifts atoms by up to 0.04 Å, which is averaged out in the structure that is given.", "Without a U, the gap in r²SCAN of a compound with moments on an open d shell can be several times too narrow."]}, "run_times": {"this_property": ["r²SCAN single point with band energies, 6 runs (22 atoms, 120 k-points, spin-polarised): from 23 s (bands at 1 k-point) to 90 s (bands at 265 k-points) on 16 vCPUs (AMD EPYC), summing to 6.2 min.", "BoltzTraP2, band interpolation and Boltzmann transport (22 atoms, 10 bands, 559 irreducible k-points): 5 s on 4 vCPUs (AMD EPYC).", "Together these used 99 vCPU-minutes."]}}